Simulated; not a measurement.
{"series": "Ordered monolayers: R = octyl; bare Al(111); 3.63 molecules per nm²", "what_changes": "the head", "about": "These values are gathered from the members' own records, and the series may have further members that aren't given here. A pair of members is compared in the methods that have both. The methods disagree on it if two put it in opposite orders, each by more than any stated margin, and it's otherwise too close to tell if one is within that margin. Signs are counted likewise. A percentage is null where the mean size is within the margin. Agreement between methods doesn't show that they're right.", "quantities": [{"quantity": "the energy of the equation, per molecule, in eV", "methods_and_checks": ["Plane-wave PAW DFT in VASP 6.6.1, at 0 K with no vibrations. rev-vdW-DF2 relaxed the structures, and r²SCAN+rVV10, optB88-vdW and BEEF-vdW are single points on those. This slab is thin: in single points with six more planes, three layers bound 0.05 to 0.14 eV (3 to 4%) more weakly, and their changes of work function were up to 0.1 eV (8%) more negative. These calculations missed our marks against measured monolayers, as their changes of work function are off by 69 to 87%, mostly too negative, and their energies are unchecked. A second, harder search of 55 random layers found a packing over 0.1 eV lower for 3 of them, by up to 0.3 eV (16%). It moved their changes of work function, which depend strongly on the packing, by about 0.14 eV (12%) on average, and by up to 1.6 eV."], "members": [{"member": "R–COOH → RCOO* + ½ H₂", "rev-vdW-DF2": -2.38, "r²SCAN+rVV10": -2.35, "optB88-vdW": -2.77, "BEEF-vdW": -2.15}, {"member": "R–C≡CH → RCC* + ½ H₂", "rev-vdW-DF2": -1.13, "r²SCAN+rVV10": -1.11, "optB88-vdW": -1.42, "BEEF-vdW": -0.91}, {"member": "R–NH₂ → RNH₂*", "rev-vdW-DF2": -1.32, "r²SCAN+rVV10": -1.3, "optB88-vdW": -1.58, "BEEF-vdW": -0.99}, {"member": "R–OH → RO* + ½ H₂", "rev-vdW-DF2": -1.77, "r²SCAN+rVV10": -1.73, "optB88-vdW": -2.09, "BEEF-vdW": -1.53}, {"member": "R–PO(OH)₂ → RPO₃* + H₂", "rev-vdW-DF2": -3.77, "r²SCAN+rVV10": -3.87, "optB88-vdW": -4.23, "BEEF-vdW": -3.58}, {"member": "R–PO(OH)₂ → RPO₃H* + ½ H₂", "rev-vdW-DF2": -3.1, "r²SCAN+rVV10": -3.1, "optB88-vdW": -3.53, "BEEF-vdW": -2.71}, {"member": "R–SH → RS* + ½ H₂", "rev-vdW-DF2": -1.86, "r²SCAN+rVV10": -1.82, "optB88-vdW": -2.13, "BEEF-vdW": -1.6}, {"member": "R–SO₃H → RSO₃* + ½ H₂", "rev-vdW-DF2": -2.75, "r²SCAN+rVV10": -2.75, "optB88-vdW": -3.16, "BEEF-vdW": -2.59}], "agreement": {"margin": 0.1, "all methods": {"on_each_member's_sign": {"agree": 8, "disagree": 0}, "on_each_pair's_order": {"agree": 26, "disagree": 0, "too_close_to_tell": 2}}, "r²SCAN+rVV10 against rev-vdW-DF2": {"on_each_member's_sign": {"agree": 8, "disagree": 0}, "on_each_pair's_order": {"agree": 27, "disagree": 0, "too_close_to_tell": 1}, "mean_difference": 0.00625, "mean_absolute_difference_as_percent_of_the_mean_size": 1.4, "mean_absolute_difference_in_changes_between_members_as_percent_of_their_mean_size": 4.1}, "optB88-vdW against rev-vdW-DF2": {"on_each_member's_sign": {"agree": 8, "disagree": 0}, "on_each_pair's_order": {"agree": 27, "disagree": 0, "too_close_to_tell": 1}, "mean_difference": -0.354, "mean_absolute_difference_as_percent_of_the_mean_size": 15.7, "mean_absolute_difference_in_changes_between_members_as_percent_of_their_mean_size": 8.5}, "BEEF-vdW against rev-vdW-DF2": {"on_each_member's_sign": {"agree": 8, "disagree": 0}, "on_each_pair's_order": {"agree": 26, "disagree": 0, "too_close_to_tell": 2}, "mean_difference": 0.253, "mean_absolute_difference_as_percent_of_the_mean_size": 11.2, "mean_absolute_difference_in_changes_between_members_as_percent_of_their_mean_size": 7.9}}}, {"quantity": "the change of work function, in eV", "methods_and_checks": ["Plane-wave PAW DFT in VASP 6.6.1, at 0 K with no vibrations. rev-vdW-DF2 relaxed the structures, and r²SCAN+rVV10, optB88-vdW and BEEF-vdW are single points on those. This slab is thin: in single points with six more planes, three layers bound 0.05 to 0.14 eV (3 to 4%) more weakly, and their changes of work function were up to 0.1 eV (8%) more negative. These calculations missed our marks against measured monolayers, as their changes of work function are off by 69 to 87%, mostly too negative, and their energies are unchecked. A second, harder search of 55 random layers found a packing over 0.1 eV lower for 3 of them, by up to 0.3 eV (16%). It moved their changes of work function, which depend strongly on the packing, by about 0.14 eV (12%) on average, and by up to 1.6 eV."], "members": [{"member": "R–COOH → RCOO* + ½ H₂", "rev-vdW-DF2": -1.49, "r²SCAN+rVV10": -1.62, "optB88-vdW": -1.46, "BEEF-vdW": -1.43}, {"member": "R–C≡CH → RCC* + ½ H₂", "rev-vdW-DF2": -1.23, "r²SCAN+rVV10": -1.34, "optB88-vdW": -1.19, "BEEF-vdW": -1.17}, {"member": "R–NH₂ → RNH₂*", "rev-vdW-DF2": -2.4, "r²SCAN+rVV10": -2.53, "optB88-vdW": -2.39, "BEEF-vdW": -2.44}, {"member": "R–OH → RO* + ½ H₂", "rev-vdW-DF2": -1.41, "r²SCAN+rVV10": -1.48, "optB88-vdW": -1.39, "BEEF-vdW": -1.36}, {"member": "R–PO(OH)₂ → RPO₃* + H₂", "rev-vdW-DF2": -1.16, "r²SCAN+rVV10": -1.24, "optB88-vdW": -1.11, "BEEF-vdW": -1.03}, {"member": "R–PO(OH)₂ → RPO₃H* + ½ H₂", "rev-vdW-DF2": -1.71, "r²SCAN+rVV10": -1.81, "optB88-vdW": -1.68, "BEEF-vdW": -1.64}, {"member": "R–SH → RS* + ½ H₂", "rev-vdW-DF2": -0.86, "r²SCAN+rVV10": -0.93, "optB88-vdW": -0.81, "BEEF-vdW": -0.79}, {"member": "R–SO₃H → RSO₃* + ½ H₂", "rev-vdW-DF2": -0.84, "r²SCAN+rVV10": -0.91, "optB88-vdW": -0.8, "BEEF-vdW": -0.75}], "agreement": {"margin": 0.3, "all methods": {"on_each_member's_sign": {"agree": 8, "disagree": 0}, "on_each_pair's_order": {"agree": 18, "disagree": 0, "too_close_to_tell": 10}}, "r²SCAN+rVV10 against rev-vdW-DF2": {"on_each_member's_sign": {"agree": 8, "disagree": 0}, "on_each_pair's_order": {"agree": 19, "disagree": 0, "too_close_to_tell": 9}, "mean_difference": -0.095, "mean_absolute_difference_as_percent_of_the_mean_size": 6.8, "mean_absolute_difference_in_changes_between_members_as_percent_of_their_mean_size": 5.3}, "optB88-vdW against rev-vdW-DF2": {"on_each_member's_sign": {"agree": 8, "disagree": 0}, "on_each_pair's_order": {"agree": 19, "disagree": 0, "too_close_to_tell": 9}, "mean_difference": 0.0337, "mean_absolute_difference_as_percent_of_the_mean_size": 2.4, "mean_absolute_difference_in_changes_between_members_as_percent_of_their_mean_size": 2.9}, "BEEF-vdW against rev-vdW-DF2": {"on_each_member's_sign": {"agree": 8, "disagree": 0}, "on_each_pair's_order": {"agree": 18, "disagree": 0, "too_close_to_tell": 10}, "mean_difference": 0.0612, "mean_absolute_difference_as_percent_of_the_mean_size": 5.1, "mean_absolute_difference_in_changes_between_members_as_percent_of_their_mean_size": 8.8}}}]}